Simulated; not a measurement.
{"formula": "LaPd4Si12", "space_group": "Im-3", "property": "orbital make-up of the electronic states", "method": {"name": "r²SCAN, with Löwdin's projections of the states", "program": "our DFT code", "known_error": "In our tests on 61 crystals, our DFT code and VASP agreed within 0.05 eV on a centre and 1 point on a share nine times in ten, but another choice of orbitals often changes a share by 10 to 60% of itself, and typically moves a centre by 0.1 eV, or by 0.3 for an early metal's d and 0.7 for a metal's p."}, "notes": ["Our DFT code projects the states on free atoms' orbitals, made orthogonal by Löwdin's method, and our own script averages over energy, so counts and shares are approximate.", "A shell's centre is the mean energy of the middle 80% of its filled states, over all its element's atoms, and its marks are the means around their 10% and 90% points. Its count includes its share of the bonds, so a formally empty shell has one too.", "Energies are from the Fermi level, and states are counted down to −12 eV, or −17 for La 5d and Si 3p. A shell may have gaps between its marks, so its centre is a mean and needn't be a level. Weight in a distant band can pull a mark far out, and the centre too.", "Densities of states are of both spins, and are converged to about 5%, except beside narrow peaks and in dips. Those at the Fermi level are averaged over about 0.1 eV, so beside a steep edge they take in its tail.", "The rest of the states lies in shells that aren't named, such as most elements' outer s, or in no orbital, as between the atoms. Most metals' empty p shells aren't projected on, so their neighbours' counts and shares take in part of that weight.", "The d shell of La is wide enough to take in part of the neighbours' states, so its weight in the filled states and at the Fermi level can be too high.", "The f shell of La is empty in the free atom, so its count is mixed in from other states, and its weight in the filled states and at the Fermi level depends much on the projection."], "structure": {"cell": {"a": 8.375}, "sites": [["La", "2a", 0, 0, 0], ["Pd", "8c", 0.25, 0.25, 0.25], ["Si", "24g", 0, 0.1493, 0.3595]], "relaxed_in": "r²SCAN", "starting_structure": "a guess, made by putting other elements into a known structure and scaling its cell"}, "values": {"filled_shells": {"La 5d": {"electrons_per_atom": 2.2, "centre_eV": -2.95, "lower_mark_eV": -7.8, "upper_mark_eV": -0.5}, "La 4f": {"electrons_per_atom": 0.2, "centre_eV": -1.42, "lower_mark_eV": -5.0, "upper_mark_eV": -0.1}, "Pd 4d": {"electrons_per_atom": 9.2, "centre_eV": -4.23, "lower_mark_eV": -6.1, "upper_mark_eV": -2.5}, "Si 3p": {"electrons_per_atom": 2.6, "centre_eV": -3.33, "lower_mark_eV": -8.2, "upper_mark_eV": -0.6}}, "states_at_the_fermi_level_per_eV_per_atom": 0.51, "mean_states_per_eV_per_atom_in_ranges_from_the_fermi_level": {"−1.5 to 0 eV": 0.5, "−0.3 to 0 eV": 0.49, "0 to 0.3 eV": 0.37, "0 to 1.5 eV": 0.22}, "shares_at_the_fermi_level_percent": {"Si 3p": 78, "Pd 4d": 4, "La 5d": 4, "La 4f": 2, "the rest": 12}, "states_at_the_fermi_level_per_eV_per_atom_of_its_element": {"La 5d": 0.33, "La 4f": 0.19, "Pd 4d": 0.096, "Si 3p": 0.56}}, "ground_state": {"method": "r²SCAN", "program": "our DFT code", "energy_above_hull_meV_per_atom": 166, "magnetic_order": "none"}, "notes_on_the_results": {"notes": ["Within 1.5 eV of the Fermi level the density of states, per eV and atom and averaged over about 0.1 eV, is highest (0.57) at −0.90 eV. Within 1.5 eV of the Fermi level it is lowest (0.076) at +1.25 eV."]}, "run_times": {"this_property": ["Our DFT code, r²SCAN single point with density of states (17 atoms, 6×6×6 k-mesh, 11×11×11 k-mesh for the density of states): 16 s on 16 vCPUs (AMD EPYC)."]}}